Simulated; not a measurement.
{"formula": "NbPo2", "space_group": "R3m", "property": "plasma frequency and Fermi velocity", "method": {"name": "r²SCAN+rVV10", "program": "The DFT code and BoltzTraP2 26.3.1", "known_error": "In our tests on 28 metals, its plasma frequencies missed the measured ones by 13% in the median and were mostly too high, most of all in the magnets Fe and FeSn, at 1.7 and 2.6 times the measured."}, "notes": ["BoltzTraP2 interpolated the bands from 1794 irreducible k-points. The sums over the Fermi surface are at 300 K, without spin–orbit coupling. The plasma frequency is Drude's, unscreened. All electrons are taken to have one mean free path λ, which isn't calculated. Correlations that make electrons heavier are left out.", "These are the figures of the magnetic order that is given, and can change much with that order.", "The remaining notes are on the crystal's structure and ground state.", "Nearly all the compounds of Po from which the hull is built are copies of like elements' compounds, so a missing competing phase is likelier than usual.", "r²SCAN+rVV10 can give a metal moments that are too large, or that the real one lacks, and can choose the wrong order."], "caution": "Some of these results are doubtful; see the notes after them.", "values": {"plasma_frequency_eV": 0.85, "rms_fermi_velocity_1e5_m_per_s": 1.91, "resistivity_times_mean_free_path_1e-16_ohm_m2": 144, "lowest_plasma_frequency_eV": 0.6, "highest_plasma_frequency_eV": 0.95, "resistivity_times_mean_free_path_along_best_axis_1e-16_ohm_m2": 112, "resistivity_times_mean_free_path_along_worst_axis_1e-16_ohm_m2": 336, "spin_polarisation_of_current_percent": -49}, "structure": {"cell": {"a": 3.807, "c": 21.643}, "sites": [["Nb", "3a", 0, 0, 0], ["Po", "3a", 0, 0, 0.2458], ["Po", "3a", 0, 0, 0.4212]], "relaxed_in": "r²SCAN+rVV10", "starting_structure": "a guess, made by putting other elements into another crystal's structure, with its cell estimated from like compounds, by learned potentials and a fit to DFT's volumes"}, "ground_state": {"method": "r²SCAN+rVV10", "program": "dft", "energy_above_hull_meV_per_atom": 20, "magnetic_order": "ferromagnetic", "kind_of_order_is_decided_in_this_method": false}, "notes_on_the_results": {"notes": ["The plasma frequency is 0.95 eV in the ab plane and 0.60 along c, with a root mean square of 0.85.", "The resistivity times λ is 112 × 10⁻¹⁶ Ω m² in the ab plane and 336 along c, with a harmonic mean of 144.", "The mean plasma frequency is 0.43 eV for the majority spin and 0.74 eV for the minority spin, which add in squares. In these sums the two spins have 0.08 and 0.15 states per eV and atom, with root-mean-square velocities of 1.61 and 2.06 × 10⁵ m/s. With one relaxation time, the current's spin polarisation is 49%, in favour of the minority spin.", "In this method it has few carriers, whose number rests on a slight overlap of the bands, so these figures are only rough.", "The remaining notes are on the crystal's structure and ground state.", "The crystal lies 20 meV per atom above another structure of this formula, one built by analogy with a form of NbTe₂, in space group C2/m.", "The magnetic order is undecided, since the lowest states are too close to rank with confidence.", "Spin–orbit coupling takes the ground state's density of states at the Fermi level from 0.22 to 0.44 per eV per atom."]}, "run_times": {"this_property": ["r²SCAN+rVV10 single point with band energies, 7 runs (3 atoms, 3,136 k-points, spin-polarised): from 29 s (bands at 266 k-points) to 68 s (bands at 320 k-points) on 16 vCPUs, summing to 5.5 min.", "BoltzTraP2, band interpolation and Boltzmann transport, 4 runs (3 atoms, 4 bands): from 4 s (98 irreducible k-points) to 18 s (1,794 irreducible k-points) on 4 vCPUs (AMD EPYC), summing to 31 s.", "Together these used 90 vCPU-minutes."]}}